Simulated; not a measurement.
{"reaction": "WHCl5 + AlH3 → WH2Cl4 + AlH2Cl", "what": "Exchange of ligands in the gas: Cl on W changes places with H on the Al of AlH3.", "about": "One reaction of two uncharged molecules in the gas. The first is a precursor for atomic layer or chemical vapour deposition, a fragment of one or the product of its earlier exchanges, and the other a co-reactant, etchant, by-product or radical that it may meet. Such reactions run where doses overlap, and are only analogues of those on a surface. The reaction was listed by rule, so the same pair may react faster in another way, and its molecules may never have been made. Each is taken as a monomer, though some, such as BH3 and many of Al's, dimerise. Formulas show which atoms are joined, and no multiple bonds.", "method": {"program": "PySCF 2.15.1, in Gaussian basis sets with density fitting. Elements beyond Kr have scalar-relativistic core potentials, and lighter ones no relativity.", "search": "The learned potential OrbMol-v2 searched each molecule's shapes, conformers and spins. It sought the path from random guesses with the bonds half made, and by drawing the free molecules together, and followed each saddle down on both sides. Isomers of one complex are taken to interconvert freely.", "structures": "The lowest few forms of each molecule and the lowest path's saddles were relaxed in ωB97X-D3(BJ), in def2-TZVP with def2-SVP on C and H. So were that path's intermediates, and the reactants' complex and the deepest one where the potential binds them by over 34 kJ/mol, in one whole spin. That functional also gave the harmonic vibrations (by finite differences), the dipoles, the Mayer bond orders and the Hirshfeld charges, whose free atoms are spherical, spin-restricted Hartree–Fock ones. A structure that is marked as repeated is ωB97X-V's instead, as are its vibrations.", "energies": "Single points on those structures in def2-TZVPD, with no counterpoise correction. ωB97M-V is the main method, and each molecule has the spin that is lowest in it. Open shells are unrestricted, and so is a singlet saddle, pair's complex or molecule with a partly filled d shell, where ωB97X-D3(BJ) finds that lower. Those states were tested for stability only in that functional, from which the others start. The d⁰ molecules of Cr, Ru and Os were tested too, unless a doubt says otherwise, but are taken as open shells only where all four functionals prefer that by 8 kJ/mol or more, since exact exchange favours it. Other singlet molecules are restricted and untested. r²SCAN has no exact exchange, and usually puts barriers too low. Spin–orbit coupling is left out, but for the levels of free O, OH and halogen atoms, which are from separate first-order PBE0 runs in our DFT code.", "CCSD(T)": "On restricted Hartree–Fock orbitals with a frozen core, in def2-TZVPP, plus MP2's change on going to def2-QZVPP. It isn't extrapolated to a complete basis. Transition metals' outer s and p shells, and the d shells of Ga to Br and In to I, are correlated in these valence bases with no counterpoise correction, which overbinds their saddles and complexes (by up to 26 kJ/mol, or 39%, in a few tests in MP2).", "thermal_terms": "Ideal gases at 1 bar, of rigid rotors with unscaled harmonic vibrations, each in one conformer. The entropy of modes under about 100 cm⁻¹ is damped by Grimme's formula. All the methods share these terms.", "rates": "Transition-state theory from the free reactants over each saddle, with Eckart's tunnelling. That is in series with their meeting, as hard spheres 5 Å across, and with the products' parting, by detailed balance with such a meeting (or for a single product, with its falling apart at kT/h). They're forward rates, in the limit of high pressure, with any complex in a steady state. An error of 10 kJ/mol changes one eightfold at 300 °C. The shared entropies' error can be tenfold too, and isn't in the spread."}, "known_errors": ["Against measurements on small molecules, ωB97M-V missed three of our five marks. Its reaction enthalpies are off by 7 kJ/mol on average (8%) in 27 cases with no transition metal, which passed, and by 20 (24%) in 14 with one, which missed. Its 16 rates of abstraction are off threefold on average, which passed. Its 12 other rates are off twentyfold, and their changes between like cases by 106%, which missed. The worst are its only two of transition metals: Ti(NMe2)4 with NH3 is ten million times too slow, for no known reason, and Fe(CO)4 with H2, which changes spin, 20,000 times too fast. Its 20 activation energies are off by 7 kJ/mol (42%), which missed. In that order CCSD(T), which lacks that Ti case, is off by 6%, 16%, elevenfold, eightfold and 21%. Four more cases have no calculated rate. Nearly all the rates are of silanes and germanes, and none is of Mo, W, Ru, Rh or Ir, nor of an exchange between centres, a silylation, an addition to an oxo or a transfer of O.", "In 47 random cases with a rate, most of them small, a separate search from other random starts gave one over ten times higher in 1 (2%), by 300,000 times, and over ten times lower in 2.", "DFT refines only the potential's lowest saddle for a stage, unless that fails. "], "molecules": {"WHCl5": {"spin": "singlet", "reacting_bonds": ["W–Cl 2.28 Å, order 1.12"], "charges_e": ["W +0.53"], "dipole_D": 0.9, "symmetry_number": 1}, "AlH3": {"spin": "singlet", "reacting_bonds": ["Al–H 1.59 Å, order 0.95"], "charges_e": ["Al +0.49"], "dipole_D": 0.0, "symmetry_number": 6}, "WH2Cl4": {"spin": "singlet", "reacting_bonds": ["W–H 1.66 Å, order 0.90"], "charges_e": ["W +0.48"], "dipole_D": 0.08, "symmetry_number": 2}, "AlH2Cl": {"spin": "singlet", "reacting_bonds": ["Al–Cl 2.10 Å, order 1.18"], "charges_e": ["Al +0.52"], "dipole_D": 1.3, "symmetry_number": 2}}, "reaction_enthalpy_at_298_K_kJ_mol": {"ωB97M-V": -137.0, "PW6B95-D3(BJ)": -125.3, "PBE0-D3(BJ)": -126.8, "r²SCAN-D4": -123.6, "CCSD(T)": -138.3, "range": "14.7 kJ/mol, 11% of their mean size", "signs": "agree"}, "of_which_zero_point_kJ_mol": 6.0, "reaction_entropy_at_298_K_J_mol_K": 14.4, "ωB97M-V_reaction_free_energy_at_1_bar_kJ_mol": {"100 °C": -142.4, "200 °C": -143.9, "300 °C": -145.3, "400 °C": -146.7}, "paths": [{"whole_spin": "singlet", "tries": 64, "path": "The lowest found. A lower one may exist.", "stages": [{"repeated": "So it was repeated in ωB97X-V, which gave any structure and vibrations here.", "no_barrier": "On the potential the free reactants can fall together into the products' complex with no barrier. ωB97X-V single points at 23 places on that approach, from +3 to -229 kJ/mol over those molecules in their lowest spins (with the zero of the first run), show none over 4 kJ/mol, though one between two of them wouldn't show, and that functional and basis tend to bind more than ωB97M-V does."}], "lowest_complexes_found": [{"what": "the products' complex", "enthalpy_over_the_free_reactants_at_298_K_kJ_mol": {"ωB97M-V": -227.5, "PW6B95-D3(BJ)": -214.8, "PBE0-D3(BJ)": -213.6, "r²SCAN-D4": -200.2, "range": "27.3 kJ/mol, 13% of their mean size", "signs": "agree"}, "entropy_at_298_K_J_mol_K": -155.4, "parting": ["W–Cl 2.56 Å, order 0.50", "Al–H 2.58 Å, order 0.00"], "forming": ["W–H 1.68 Å, order 0.79", "Al–Cl 2.25 Å, order 0.72"], "other_bonds_between_the_two": ["Cl–Al 2.29 Å, order 0.63", "H–H 1.37 Å, order 0.12"], "charge_on_the_first_reactants_atoms_e": -0.01}]}], "rates": {"no_saddle": "The methods enter only by the reaction's free energy, so their agreement says nothing of the rate's error.", "°C": [100, 200, 300, 400], "log10_rate_constant_cm3_per_molecule_and_s": {"hard spheres": [-9.4, -9.3, -9.3, -9.2]}, "ωB97M-V_log10_chance_per_collision": [0.0, 0.0, 0.0, 0.0], "ωB97M-V_limited_at_300_°C_by": "the reactants' meeting, so this is only a ceiling, and the need to line up can make the real rate far lower"}, "doubts": ["Some of these results are doubtful; see the notes after them."], "notes_on_the_results": {"doubts": ["In DFT a singlet complex of the two, or a descent from their saddle, relaxed to a form with a new H–H bond, which isn't listed. So the pair may lose H2 instead of giving these products."]}, "run_times": ["search over shapes, conformers and spins, with the learned potential OrbMol-v2, 4 runs (4 to 7 atoms): 13 to 24 s each on 4 vCPUs (AMD EPYC, Intel Xeon).", "ωB97X-D3(BJ) relaxations and vibrations, and single points in four functionals, in PySCF, 3 runs (7 atoms): 395 to 561 s each on 8 vCPUs (AMD EPYC).", "ωB97X-D3(BJ) relaxations and vibrations, and single points in four functionals, in PySCF, 2 runs (4 atoms): 15 to 25 s each on 4 vCPUs (AMD EPYC).", "search for a reaction's path, with the learned potential OrbMol-v2 (11 atoms): 203 s on 16 vCPUs (AMD EPYC).", "ωB97X-D3(BJ) single points along a path, and a saddle search from its top, in PySCF (11 atoms): 8,189 s on 8 vCPUs (AMD EPYC).", "ωB97X-V single points along a path, in PySCF (11 atoms): 906 s on 32 vCPUs (AMD EPYC).", "ωB97X-D3(BJ) relaxation of a complex, its vibrations, and single points in four functionals, in PySCF (11 atoms): 1,255 s on 8 vCPUs (AMD EPYC).", "ωB97X-D3(BJ) relaxation of a complex, in PySCF (11 atoms): 4,799 s on 8 vCPUs (AMD EPYC).", "CCSD(T) in a triple-zeta basis, and MP2 in that and a quadruple-zeta one, in PySCF (7 atoms): 1,155 s on 16 vCPUs (AMD EPYC).", "CCSD(T) in a triple-zeta basis, and MP2 in that and a quadruple-zeta one, in PySCF, 2 runs (4 atoms): 7 to 17 s each on 4 vCPUs (AMD EPYC).", "search for forms with the ligands in other places, with the learned potential OrbMol-v2 (7 atoms): 40 s on 4 vCPUs (Intel Xeon).", "CCSD(T) in a triple-zeta basis, and MP2 in that and a quadruple-zeta one, in PySCF (7 atoms): 568 s on 8 vCPUs (AMD EPYC)."]}